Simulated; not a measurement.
{"series": "Thermal ALD from Ir(hfac)(CO)2 and O3 and then H2", "what_changes": "the film or its face", "about": "These values are gathered from the members' own records, and the series may have further members that aren't given here. A pair of members is compared in the methods that have both. The methods disagree on it if two put it in opposite orders, each by more than any stated margin, and it's otherwise too close to tell if one is within that margin. Signs are counted likewise. A percentage is null where the mean size is within the margin. Agreement between methods doesn't show that they're right.", "quantities": [{"quantity": "the lowest temperature at which the film grows, limited or not, in K", "methods_and_checks": ["Our own mean-field simulations of thermal ALD on one face of the film, every 25 °C from 50 to 650 °C, with rate constants from plane-wave DFT: rev-vdW-DF2's structures and vibrations, and each functional's single points. Doses are 10 Pa of the precursor for 2 s and 100 Pa of each co-reactant for 10 s. optB88-vdW is close kin to rev-vdW-DF2, and RPBE has no dispersion, which can give a molecule a false barrier to landing. The model has only the film's own surface and buries free carbon only where a quantity says so, so it can miss the decomposition that ends a real window. It assumes that by-products never return, so that an uphill cycle can run, that a dose of Si or B limits itself, and that just one layer of a compound film can react in a cycle, and mixes freely. It also assumes that H and a co-reactant's own species don't crowd the precursor's, though in DFT's layers they do. Many windows rest on that, so a note gives rev-vdW-DF2's value with shared crowding where it differs. Each cycle has its own list of steps, whose choice can change a carbon-bearing precursor's growth hundreds of times, and decide whether there is any. A full layer can jam, since a step's products need their whole size in it, which can give a false lack of growth. Growth can be very sensitive to those sizes: making one residue 7% smaller cut one cycle's a hundredfold, and giving fragments that differ only in H their own sizes, in place of one, moved some onsets by over 200 K, in several functionals alike. Growth counts as the film's where it's near its composition, the precursor doesn't go on depositing with its residues, and no one foreign solid stays favoured, with over one atom a nm² of its foreign elements on the face, through all the doses (in unlimited growth, the precursor's) of the last cycle, or of most of the last ones where they swing. One usually is after some dose, so a real film may be impure. Growth doesn't count as self-limited where a longer dose of the precursor, or of a co-reactant with Al or Zn, was found to raise the deposit steeply, to several layers. All four functionals put every checked deposition from a halide, a carbonyl or RuO4 too far uphill, by about half of its enthalpy's mean size, so a lack of growth, or etching, may be false even where they agree. This model missed our pass mark against published processes (70% of each outcome right, and temperatures within 50 K, better than guessing their median and 75% in order). So did an earlier version, whose cases guided its changes. It ran at its own doses, on flat faces, and is fitted to no case, but wasn't built blind to any. Growth counted, self-limited or not, at any temperature that the paper tried, unless one foreign solid stayed favoured. The figures are rev-vdW-DF2's. Its new cases are too few for a pass. Of 6 processes that grew the metal, it grew it in 3, but all of those are just old cases with one more dose. In 6 that grew an oxide or a nitride, it grew no metal, but nothing else either. For 7 precursors, its temperatures of decomposition were a mean 219 K from the published ones (42% of the absolute temperature; +162 K with its sign), or 120 K (23%; +40 K) if their carbon can become graphite, against 85 K for guessing their median. Many of the published ones are only upper bounds, and one is disputed. On the old cases, which are no test of the changes, it grew the metal in 19 of the 24 that did (RPBE in 4, and rev-vdW-DF2 in 2 if every adsorbate crowds every other), and wrongly in 3 of the 11 that didn't. It was off by 78 K (16%; +58 K) in 18 lowest reported temperatures of growth, against 47 K for guessing, and by 267 K (50%; +255 K) in 8 of decomposition, or 126 K (24%; +37 K) with graphite, against 86 K. Temperatures outside 50 to 650 °C count as those ends, and without graphite 9 of the 15 precursors didn't decompose below 650 °C. Most of the processes that grew the metal burn the ligands of Ru, Rh or Ir, and none confirms the model's growth from a chloride, or of a silicide or an aluminide. The model also missed our pass mark on published processes for Co, Cu, Ni, Pt, W and four nitrides, with no silicide or aluminide among them. They were listed beforehand, but the model was then changed after runs on closely related cycles, and a few weren't calculated. In rev-vdW-DF2 it grew the metal in 13 of 15 that did (7 if every adsorbate crowds every other, and 4 in RPBE), though two of those were only a Cu precursor's own decomposition. The count stayed at 13 until more of nitrogen's steps were added, which made it 14, but that came after these results had been seen, so the gain is no test. It grew the metal in just 2 of 12 more that had been set aside as poorer tests. It grew a conducting nitride in 2 of 10 that did, and only from 450 °C. Of 28 that gave an oxide, another nitride or nothing, it wrongly grew the conductor in 11 (4 with that crowding), and nothing in 14. With O₂ or O₃ as the only co-reactant, all 12 processes of Co, Cu, Ni and W really gave oxides, but it gave the metal in 7. It was off by a mean 122 K (23% of the absolute temperature; +89 K with its sign) in 11 lowest reported temperatures of growth, most of all on the nitrides, against 79 K for guessing their median. In 11 temperatures of decomposition, many only bounds and none on Cu or Ni, it was off by 264 K (51%; +264 K), or 135 K (26%; +84 K) with graphite, against 66 K. Those figures count as 650 °C the 2 that didn't grow below that, and the 7 that didn't decompose (1 with graphite)."], "members": [{"member": "Ir(100)", "note": "None up to 923 K in RPBE. Perhaps lower in r²SCAN+rVV10. With shared crowding, 348 K. At 250 °C, in most or all of the last cycles, rev-vdW-DF2 favours solid C after Ir(hfac)(CO)2, by 0.60 eV an atom; and IrO2 after O3, by 0.47 eV an atom. The model keeps such atoms on top, for another dose to remove, so a real film may be less pure, or that solid. The precursor's carbon has no sink in the model's main runs, so any that stays shuts the face, and limits the growth by assumption. A lack of deposition by the precursor alone, or a window's upper end, is therefore no sign that it's stable. In the other limit, if its carbon can also become graphite with no barrier, which may be too easy, the precursor alone still stops up to 650 °C in rev-vdW-DF2. Other residues, or fragments that don't reach bare C, can still shut the face, so that is no sign of stability either. IrO2 or IrO3 leaves as fast as its vapour pressure in the model allows at 325 to 650 °C in rev-vdW-DF2; 500 to 650 °C in r²SCAN+rVV10; 350 to 650 °C in optB88-vdW. That rate is an upper bound, and the pressure can be several powers of ten off, so any etching, onset or end of growth there is unsure. At 200 to 250 °C in rev-vdW-DF2; 225 to 275 °C in r²SCAN+rVV10; 200 to 225 and 400 °C in optB88-vdW the cycles don't settle, but swing, and their mean is given. Such swings need the model's uniform layer, and may not be real. Up to 400 °C the film is etched as IrO3 in only some functionals (400 °C in rev-vdW-DF2; 50 to 400 °C in RPBE), so that may be their error. At 50 °C that gas's vapour pressure is about 1e-21 Pa in rev-vdW-DF2, 1e-30 Pa in r²SCAN+rVV10, 1e-22 Pa in optB88-vdW and 1e2 Pa in RPBE.", "rev-vdW-DF2": 373.0, "r²SCAN+rVV10": 323.0, "optB88-vdW": 373.0}, {"member": "Ir(111)", "note": "None up to 923 K in RPBE. With shared crowding, 598 K. At 275 °C rev-vdW-DF2 favours solid C after Ir(hfac)(CO)2, by 1.03 eV an atom; and IrO2 after O3, by 1.02 eV an atom. The model keeps such atoms on top, for another dose to remove, so a real film may be less pure, or that solid. The precursor's carbon has no sink in the model's main runs, so any that stays shuts the face, and limits the growth by assumption. A lack of deposition by the precursor alone, or a window's upper end, is therefore no sign that it's stable. In the other limit, if its carbon can also become graphite with no barrier, which may be too easy, the precursor alone still stops up to 650 °C in rev-vdW-DF2. Other residues, or fragments that don't reach bare C, can still shut the face, so that is no sign of stability either. IrO2 or IrO3 leaves as fast as its vapour pressure in the model allows at 325 to 350 and 400 to 650 °C in rev-vdW-DF2; 500 to 650 °C in r²SCAN+rVV10; 325 to 650 °C in optB88-vdW. That rate is an upper bound, and the pressure can be several powers of ten off, so any etching, onset or end of growth there is unsure. Up to 400 °C the film is etched as IrO3 in only some functionals (50 to 400 °C in RPBE), so that may be their error. At 50 °C that gas's vapour pressure is about 1e-21 Pa in rev-vdW-DF2, 1e-30 Pa in r²SCAN+rVV10, 1e-22 Pa in optB88-vdW and 1e2 Pa in RPBE.", "rev-vdW-DF2": 423.0, "r²SCAN+rVV10": 448.0, "optB88-vdW": 423.0}, {"member": "Ir(211)", "note": "None up to 923 K in RPBE. With shared crowding, 548 K. At 250 °C rev-vdW-DF2 favours solid C after Ir(hfac)(CO)2, by 0.84 eV an atom; and IrO2 after O3, by 1.14 eV an atom. The model keeps such atoms on top, for another dose to remove, so a real film may be less pure, or that solid. In the model all sites are alike, and each fragment and top has the best place that was found, so on this face every site can act as the step's edge, and the terraces have no paths of their own. As the precursor lands, a ligand already lets go of much of its hold on the metal, so its binding includes that, and its first barriers aren't those of the whole molecule. Whether a search finds such a form is partly chance, and can make similar precursors' binding differ by over 2 eV. The precursor's carbon has no sink in the model's main runs, so any that stays shuts the face, and limits the growth by assumption. A lack of deposition by the precursor alone, or a window's upper end, is therefore no sign that it's stable. In the other limit, if its carbon can also become graphite with no barrier, which may be too easy, the precursor alone still stops up to 650 °C in rev-vdW-DF2. Other residues, or fragments that don't reach bare C, can still shut the face, so that is no sign of stability either. IrO2 or IrO3 leaves as fast as its vapour pressure in the model allows at 325 and 400 to 650 °C in rev-vdW-DF2; 500 to 650 °C in r²SCAN+rVV10; 325 to 650 °C in optB88-vdW; 75 °C in RPBE. That rate is an upper bound, and the pressure can be several powers of ten off, so any etching, onset or end of growth there is unsure. At 200 °C in rev-vdW-DF2; 200 °C in optB88-vdW the cycles don't settle, but swing, and their mean is given. Such swings need the model's uniform layer, and may not be real. Up to 400 °C the film is etched as IrO3 in only some functionals (400 °C in rev-vdW-DF2; 50 to 400 °C in RPBE), so that may be their error. At 50 °C that gas's vapour pressure is about 1e-21 Pa in rev-vdW-DF2, 1e-30 Pa in r²SCAN+rVV10, 1e-22 Pa in optB88-vdW and 1e2 Pa in RPBE.", "rev-vdW-DF2": 398.0, "r²SCAN+rVV10": 398.0, "optB88-vdW": 398.0}], "agreement": {"margin": 25.0, "all methods": {"on_each_member's_sign": {"agree": 3, "disagree": 0}, "on_each_pair's_order": {"agree": 1, "disagree": 0, "too_close_to_tell": 2}}, "r²SCAN+rVV10 against rev-vdW-DF2": {"on_each_member's_sign": {"agree": 3, "disagree": 0}, "on_each_pair's_order": {"agree": 1, "disagree": 0, "too_close_to_tell": 2}, "mean_difference": -8.33, "mean_absolute_difference_as_percent_of_the_mean_size": 6.3, "mean_absolute_difference_in_changes_between_members_as_percent_of_their_mean_size": 150.0}, "optB88-vdW against rev-vdW-DF2": {"on_each_member's_sign": {"agree": 3, "disagree": 0}, "on_each_pair's_order": {"agree": 1, "disagree": 0, "too_close_to_tell": 2}, "mean_difference": 0.0, "mean_absolute_difference_as_percent_of_the_mean_size": 0.0, "mean_absolute_difference_in_changes_between_members_as_percent_of_their_mean_size": 0.0}}}, {"quantity": "the lowest temperature at which one dose of the precursor by itself leaves a C atom a nm² in broken ligands, in K", "methods_and_checks": ["Our own mean-field simulations of thermal ALD on one face of the film, every 25 °C from 50 to 650 °C, with rate constants from plane-wave DFT: rev-vdW-DF2's structures and vibrations, and each functional's single points. Doses are 10 Pa of the precursor for 2 s and 100 Pa of each co-reactant for 10 s. optB88-vdW is close kin to rev-vdW-DF2, and RPBE has no dispersion, which can give a molecule a false barrier to landing. The model has only the film's own surface and buries free carbon only where a quantity says so, so it can miss the decomposition that ends a real window. It assumes that by-products never return, so that an uphill cycle can run, that a dose of Si or B limits itself, and that just one layer of a compound film can react in a cycle, and mixes freely. It also assumes that H and a co-reactant's own species don't crowd the precursor's, though in DFT's layers they do. Many windows rest on that, so a note gives rev-vdW-DF2's value with shared crowding where it differs. Each cycle has its own list of steps, whose choice can change a carbon-bearing precursor's growth hundreds of times, and decide whether there is any. A full layer can jam, since a step's products need their whole size in it, which can give a false lack of growth. Growth can be very sensitive to those sizes: making one residue 7% smaller cut one cycle's a hundredfold, and giving fragments that differ only in H their own sizes, in place of one, moved some onsets by over 200 K, in several functionals alike. Growth counts as the film's where it's near its composition, the precursor doesn't go on depositing with its residues, and no one foreign solid stays favoured, with over one atom a nm² of its foreign elements on the face, through all the doses (in unlimited growth, the precursor's) of the last cycle, or of most of the last ones where they swing. One usually is after some dose, so a real film may be impure. Growth doesn't count as self-limited where a longer dose of the precursor, or of a co-reactant with Al or Zn, was found to raise the deposit steeply, to several layers. All four functionals put every checked deposition from a halide, a carbonyl or RuO4 too far uphill, by about half of its enthalpy's mean size, so a lack of growth, or etching, may be false even where they agree. This model missed our pass mark against published processes (70% of each outcome right, and temperatures within 50 K, better than guessing their median and 75% in order). So did an earlier version, whose cases guided its changes. It ran at its own doses, on flat faces, and is fitted to no case, but wasn't built blind to any. Growth counted, self-limited or not, at any temperature that the paper tried, unless one foreign solid stayed favoured. The figures are rev-vdW-DF2's. Its new cases are too few for a pass. Of 6 processes that grew the metal, it grew it in 3, but all of those are just old cases with one more dose. In 6 that grew an oxide or a nitride, it grew no metal, but nothing else either. For 7 precursors, its temperatures of decomposition were a mean 219 K from the published ones (42% of the absolute temperature; +162 K with its sign), or 120 K (23%; +40 K) if their carbon can become graphite, against 85 K for guessing their median. Many of the published ones are only upper bounds, and one is disputed. On the old cases, which are no test of the changes, it grew the metal in 19 of the 24 that did (RPBE in 4, and rev-vdW-DF2 in 2 if every adsorbate crowds every other), and wrongly in 3 of the 11 that didn't. It was off by 78 K (16%; +58 K) in 18 lowest reported temperatures of growth, against 47 K for guessing, and by 267 K (50%; +255 K) in 8 of decomposition, or 126 K (24%; +37 K) with graphite, against 86 K. Temperatures outside 50 to 650 °C count as those ends, and without graphite 9 of the 15 precursors didn't decompose below 650 °C. Most of the processes that grew the metal burn the ligands of Ru, Rh or Ir, and none confirms the model's growth from a chloride, or of a silicide or an aluminide. The model also missed our pass mark on published processes for Co, Cu, Ni, Pt, W and four nitrides, with no silicide or aluminide among them. They were listed beforehand, but the model was then changed after runs on closely related cycles, and a few weren't calculated. In rev-vdW-DF2 it grew the metal in 13 of 15 that did (7 if every adsorbate crowds every other, and 4 in RPBE), though two of those were only a Cu precursor's own decomposition. The count stayed at 13 until more of nitrogen's steps were added, which made it 14, but that came after these results had been seen, so the gain is no test. It grew the metal in just 2 of 12 more that had been set aside as poorer tests. It grew a conducting nitride in 2 of 10 that did, and only from 450 °C. Of 28 that gave an oxide, another nitride or nothing, it wrongly grew the conductor in 11 (4 with that crowding), and nothing in 14. With O₂ or O₃ as the only co-reactant, all 12 processes of Co, Cu, Ni and W really gave oxides, but it gave the metal in 7. It was off by a mean 122 K (23% of the absolute temperature; +89 K with its sign) in 11 lowest reported temperatures of growth, most of all on the nitrides, against 79 K for guessing their median. In 11 temperatures of decomposition, many only bounds and none on Cu or Ni, it was off by 264 K (51%; +264 K), or 135 K (26%; +84 K) with graphite, against 66 K. Those figures count as 650 °C the 2 that didn't grow below that, and the 7 that didn't decompose (1 with graphite)."], "members": [{"member": "Ir(100)", "note": "Perhaps lower in rev-vdW-DF2, r²SCAN+rVV10, optB88-vdW and RPBE. The precursor's carbon has no sink in the model's main runs, so any that stays shuts the face, and limits the growth by assumption. A lack of deposition by the precursor alone, or a window's upper end, is therefore no sign that it's stable. In the other limit, if its carbon can also become graphite with no barrier, which may be too easy, the precursor alone still stops up to 650 °C in rev-vdW-DF2. Other residues, or fragments that don't reach bare C, can still shut the face, so that is no sign of stability either.", "rev-vdW-DF2": 323.0, "r²SCAN+rVV10": 323.0, "optB88-vdW": 323.0, "RPBE": 323.0}, {"member": "Ir(111)", "note": "None up to 923 K in RPBE. Perhaps lower in rev-vdW-DF2, r²SCAN+rVV10 and optB88-vdW. The precursor's carbon has no sink in the model's main runs, so any that stays shuts the face, and limits the growth by assumption. A lack of deposition by the precursor alone, or a window's upper end, is therefore no sign that it's stable. In the other limit, if its carbon can also become graphite with no barrier, which may be too easy, the precursor alone still stops up to 650 °C in rev-vdW-DF2. Other residues, or fragments that don't reach bare C, can still shut the face, so that is no sign of stability either.", "rev-vdW-DF2": 323.0, "r²SCAN+rVV10": 323.0, "optB88-vdW": 323.0}, {"member": "Ir(211)", "note": "Perhaps lower in rev-vdW-DF2, r²SCAN+rVV10, optB88-vdW and RPBE. In the model all sites are alike, and each fragment and top has the best place that was found, so on this face every site can act as the step's edge, and the terraces have no paths of their own. As the precursor lands, a ligand already lets go of much of its hold on the metal, so its binding includes that, and its first barriers aren't those of the whole molecule. Whether a search finds such a form is partly chance, and can make similar precursors' binding differ by over 2 eV. The precursor's carbon has no sink in the model's main runs, so any that stays shuts the face, and limits the growth by assumption. A lack of deposition by the precursor alone, or a window's upper end, is therefore no sign that it's stable. In the other limit, if its carbon can also become graphite with no barrier, which may be too easy, the precursor alone still stops up to 650 °C in rev-vdW-DF2. Other residues, or fragments that don't reach bare C, can still shut the face, so that is no sign of stability either.", "rev-vdW-DF2": 323.0, "r²SCAN+rVV10": 323.0, "optB88-vdW": 323.0, "RPBE": 323.0}], "agreement": {"margin": 25.0, "all methods but RPBE": {"on_each_member's_sign": {"agree": 3, "disagree": 0}, "on_each_pair's_order": {"agree": 0, "disagree": 0, "too_close_to_tell": 3}}, "all methods": {"on_each_member's_sign": {"agree": 3, "disagree": 0}, "on_each_pair's_order": {"agree": 0, "disagree": 0, "too_close_to_tell": 3}}, "r²SCAN+rVV10 against rev-vdW-DF2": {"on_each_member's_sign": {"agree": 3, "disagree": 0}, "on_each_pair's_order": {"agree": 0, "disagree": 0, "too_close_to_tell": 3}, "mean_difference": 0.0, "mean_absolute_difference_as_percent_of_the_mean_size": 0.0, "mean_absolute_difference_in_changes_between_members_as_percent_of_their_mean_size": null}, "optB88-vdW against rev-vdW-DF2": {"on_each_member's_sign": {"agree": 3, "disagree": 0}, "on_each_pair's_order": {"agree": 0, "disagree": 0, "too_close_to_tell": 3}, "mean_difference": 0.0, "mean_absolute_difference_as_percent_of_the_mean_size": 0.0, "mean_absolute_difference_in_changes_between_members_as_percent_of_their_mean_size": null}, "RPBE against rev-vdW-DF2": {"on_each_member's_sign": {"agree": 2, "disagree": 0}, "on_each_pair's_order": {"agree": 0, "disagree": 0, "too_close_to_tell": 1}, "mean_difference": 0.0, "mean_absolute_difference_as_percent_of_the_mean_size": 0.0, "mean_absolute_difference_in_changes_between_members_as_percent_of_their_mean_size": null}}}, {"quantity": "the width of the film's window of self-limited growth up to 400 °C, in K (25 for each temperature in it)", "methods_and_checks": ["Our own mean-field simulations of thermal ALD on one face of the film, every 25 °C from 50 to 650 °C, with rate constants from plane-wave DFT: rev-vdW-DF2's structures and vibrations, and each functional's single points. Doses are 10 Pa of the precursor for 2 s and 100 Pa of each co-reactant for 10 s. optB88-vdW is close kin to rev-vdW-DF2, and RPBE has no dispersion, which can give a molecule a false barrier to landing. The model has only the film's own surface and buries free carbon only where a quantity says so, so it can miss the decomposition that ends a real window. It assumes that by-products never return, so that an uphill cycle can run, that a dose of Si or B limits itself, and that just one layer of a compound film can react in a cycle, and mixes freely. It also assumes that H and a co-reactant's own species don't crowd the precursor's, though in DFT's layers they do. Many windows rest on that, so a note gives rev-vdW-DF2's value with shared crowding where it differs. Each cycle has its own list of steps, whose choice can change a carbon-bearing precursor's growth hundreds of times, and decide whether there is any. A full layer can jam, since a step's products need their whole size in it, which can give a false lack of growth. Growth can be very sensitive to those sizes: making one residue 7% smaller cut one cycle's a hundredfold, and giving fragments that differ only in H their own sizes, in place of one, moved some onsets by over 200 K, in several functionals alike. Growth counts as the film's where it's near its composition, the precursor doesn't go on depositing with its residues, and no one foreign solid stays favoured, with over one atom a nm² of its foreign elements on the face, through all the doses (in unlimited growth, the precursor's) of the last cycle, or of most of the last ones where they swing. One usually is after some dose, so a real film may be impure. Growth doesn't count as self-limited where a longer dose of the precursor, or of a co-reactant with Al or Zn, was found to raise the deposit steeply, to several layers. All four functionals put every checked deposition from a halide, a carbonyl or RuO4 too far uphill, by about half of its enthalpy's mean size, so a lack of growth, or etching, may be false even where they agree. This model missed our pass mark against published processes (70% of each outcome right, and temperatures within 50 K, better than guessing their median and 75% in order). So did an earlier version, whose cases guided its changes. It ran at its own doses, on flat faces, and is fitted to no case, but wasn't built blind to any. Growth counted, self-limited or not, at any temperature that the paper tried, unless one foreign solid stayed favoured. The figures are rev-vdW-DF2's. Its new cases are too few for a pass. Of 6 processes that grew the metal, it grew it in 3, but all of those are just old cases with one more dose. In 6 that grew an oxide or a nitride, it grew no metal, but nothing else either. For 7 precursors, its temperatures of decomposition were a mean 219 K from the published ones (42% of the absolute temperature; +162 K with its sign), or 120 K (23%; +40 K) if their carbon can become graphite, against 85 K for guessing their median. Many of the published ones are only upper bounds, and one is disputed. On the old cases, which are no test of the changes, it grew the metal in 19 of the 24 that did (RPBE in 4, and rev-vdW-DF2 in 2 if every adsorbate crowds every other), and wrongly in 3 of the 11 that didn't. It was off by 78 K (16%; +58 K) in 18 lowest reported temperatures of growth, against 47 K for guessing, and by 267 K (50%; +255 K) in 8 of decomposition, or 126 K (24%; +37 K) with graphite, against 86 K. Temperatures outside 50 to 650 °C count as those ends, and without graphite 9 of the 15 precursors didn't decompose below 650 °C. Most of the processes that grew the metal burn the ligands of Ru, Rh or Ir, and none confirms the model's growth from a chloride, or of a silicide or an aluminide. The model also missed our pass mark on published processes for Co, Cu, Ni, Pt, W and four nitrides, with no silicide or aluminide among them. They were listed beforehand, but the model was then changed after runs on closely related cycles, and a few weren't calculated. In rev-vdW-DF2 it grew the metal in 13 of 15 that did (7 if every adsorbate crowds every other, and 4 in RPBE), though two of those were only a Cu precursor's own decomposition. The count stayed at 13 until more of nitrogen's steps were added, which made it 14, but that came after these results had been seen, so the gain is no test. It grew the metal in just 2 of 12 more that had been set aside as poorer tests. It grew a conducting nitride in 2 of 10 that did, and only from 450 °C. Of 28 that gave an oxide, another nitride or nothing, it wrongly grew the conductor in 11 (4 with that crowding), and nothing in 14. With O₂ or O₃ as the only co-reactant, all 12 processes of Co, Cu, Ni and W really gave oxides, but it gave the metal in 7. It was off by a mean 122 K (23% of the absolute temperature; +89 K with its sign) in 11 lowest reported temperatures of growth, most of all on the nitrides, against 79 K for guessing their median. In 11 temperatures of decomposition, many only bounds and none on Cu or Ni, it was off by 264 K (51%; +264 K), or 135 K (26%; +84 K) with graphite, against 66 K. Those figures count as 650 °C the 2 that didn't grow below that, and the 7 that didn't decompose (1 with graphite)."], "members": [{"member": "Ir(100)", "note": "At 250 °C, in most or all of the last cycles, rev-vdW-DF2 favours solid C after Ir(hfac)(CO)2, by 0.60 eV an atom; and IrO2 after O3, by 0.47 eV an atom. The model keeps such atoms on top, for another dose to remove, so a real film may be less pure, or that solid. The precursor's carbon has no sink in the model's main runs, so any that stays shuts the face, and limits the growth by assumption. A lack of deposition by the precursor alone, or a window's upper end, is therefore no sign that it's stable. In the other limit, if its carbon can also become graphite with no barrier, which may be too easy, the precursor alone still stops up to 650 °C in rev-vdW-DF2. Other residues, or fragments that don't reach bare C, can still shut the face, so that is no sign of stability either. IrO2 or IrO3 leaves as fast as its vapour pressure in the model allows at 325 to 650 °C in rev-vdW-DF2; 500 to 650 °C in r²SCAN+rVV10; 350 to 650 °C in optB88-vdW. That rate is an upper bound, and the pressure can be several powers of ten off, so any etching, onset or end of growth there is unsure. At 200 to 250 °C in rev-vdW-DF2; 225 to 275 °C in r²SCAN+rVV10; 200 to 225 and 400 °C in optB88-vdW the cycles don't settle, but swing, and their mean is given. Such swings need the model's uniform layer, and may not be real. Up to 400 °C the film is etched as IrO3 in only some functionals (400 °C in rev-vdW-DF2; 50 to 400 °C in RPBE), so that may be their error. At 50 °C that gas's vapour pressure is about 1e-21 Pa in rev-vdW-DF2, 1e-30 Pa in r²SCAN+rVV10, 1e-22 Pa in optB88-vdW and 1e2 Pa in RPBE.", "rev-vdW-DF2": 300.0, "r²SCAN+rVV10": 350.0, "optB88-vdW": 325.0, "RPBE": 0.0}, {"member": "Ir(111)", "note": "With shared crowding, 75 K. At 275 °C rev-vdW-DF2 favours solid C after Ir(hfac)(CO)2, by 1.03 eV an atom; and IrO2 after O3, by 1.02 eV an atom. The model keeps such atoms on top, for another dose to remove, so a real film may be less pure, or that solid. The precursor's carbon has no sink in the model's main runs, so any that stays shuts the face, and limits the growth by assumption. A lack of deposition by the precursor alone, or a window's upper end, is therefore no sign that it's stable. In the other limit, if its carbon can also become graphite with no barrier, which may be too easy, the precursor alone still stops up to 650 °C in rev-vdW-DF2. Other residues, or fragments that don't reach bare C, can still shut the face, so that is no sign of stability either. IrO2 or IrO3 leaves as fast as its vapour pressure in the model allows at 325 to 350 and 400 to 650 °C in rev-vdW-DF2; 500 to 650 °C in r²SCAN+rVV10; 325 to 650 °C in optB88-vdW. That rate is an upper bound, and the pressure can be several powers of ten off, so any etching, onset or end of growth there is unsure. Up to 400 °C the film is etched as IrO3 in only some functionals (50 to 400 °C in RPBE), so that may be their error. At 50 °C that gas's vapour pressure is about 1e-21 Pa in rev-vdW-DF2, 1e-30 Pa in r²SCAN+rVV10, 1e-22 Pa in optB88-vdW and 1e2 Pa in RPBE.", "rev-vdW-DF2": 275.0, "r²SCAN+rVV10": 250.0, "optB88-vdW": 275.0, "RPBE": 0.0}, {"member": "Ir(211)", "note": "With shared crowding, 150 K. At 250 °C rev-vdW-DF2 favours solid C after Ir(hfac)(CO)2, by 0.84 eV an atom; and IrO2 after O3, by 1.14 eV an atom. The model keeps such atoms on top, for another dose to remove, so a real film may be less pure, or that solid. In the model all sites are alike, and each fragment and top has the best place that was found, so on this face every site can act as the step's edge, and the terraces have no paths of their own. As the precursor lands, a ligand already lets go of much of its hold on the metal, so its binding includes that, and its first barriers aren't those of the whole molecule. Whether a search finds such a form is partly chance, and can make similar precursors' binding differ by over 2 eV. The precursor's carbon has no sink in the model's main runs, so any that stays shuts the face, and limits the growth by assumption. A lack of deposition by the precursor alone, or a window's upper end, is therefore no sign that it's stable. In the other limit, if its carbon can also become graphite with no barrier, which may be too easy, the precursor alone still stops up to 650 °C in rev-vdW-DF2. Other residues, or fragments that don't reach bare C, can still shut the face, so that is no sign of stability either. IrO2 or IrO3 leaves as fast as its vapour pressure in the model allows at 325 and 400 to 650 °C in rev-vdW-DF2; 500 to 650 °C in r²SCAN+rVV10; 325 to 650 °C in optB88-vdW; 75 °C in RPBE. That rate is an upper bound, and the pressure can be several powers of ten off, so any etching, onset or end of growth there is unsure. At 200 °C in rev-vdW-DF2; 200 °C in optB88-vdW the cycles don't settle, but swing, and their mean is given. Such swings need the model's uniform layer, and may not be real. Up to 400 °C the film is etched as IrO3 in only some functionals (400 °C in rev-vdW-DF2; 50 to 400 °C in RPBE), so that may be their error. At 50 °C that gas's vapour pressure is about 1e-21 Pa in rev-vdW-DF2, 1e-30 Pa in r²SCAN+rVV10, 1e-22 Pa in optB88-vdW and 1e2 Pa in RPBE.", "rev-vdW-DF2": 275.0, "r²SCAN+rVV10": 300.0, "optB88-vdW": 300.0, "RPBE": 0.0}], "agreement": {"margin": 25.0, "all methods but RPBE": {"on_each_member's_sign": {"agree": 3, "disagree": 0}, "on_each_pair's_order": {"agree": 0, "disagree": 0, "too_close_to_tell": 3}}, "all methods": {"on_each_member's_sign": {"agree": 0, "disagree": 0, "too_close_to_tell": 3}, "on_each_pair's_order": {"agree": 0, "disagree": 0, "too_close_to_tell": 3}}, "r²SCAN+rVV10 against rev-vdW-DF2": {"on_each_member's_sign": {"agree": 3, "disagree": 0}, "on_each_pair's_order": {"agree": 0, "disagree": 0, "too_close_to_tell": 3}, "mean_difference": 16.7, "mean_absolute_difference_as_percent_of_the_mean_size": 11.8, "mean_absolute_difference_in_changes_between_members_as_percent_of_their_mean_size": null}, "optB88-vdW against rev-vdW-DF2": {"on_each_member's_sign": {"agree": 3, "disagree": 0}, "on_each_pair's_order": {"agree": 0, "disagree": 0, "too_close_to_tell": 3}, "mean_difference": 16.7, "mean_absolute_difference_as_percent_of_the_mean_size": 5.9, "mean_absolute_difference_in_changes_between_members_as_percent_of_their_mean_size": null}, "RPBE against rev-vdW-DF2": {"on_each_member's_sign": {"agree": 0, "disagree": 0, "too_close_to_tell": 3}, "on_each_pair's_order": {"agree": 0, "disagree": 0, "too_close_to_tell": 3}, "mean_difference": -283.0, "mean_absolute_difference_as_percent_of_the_mean_size": 100.0, "mean_absolute_difference_in_changes_between_members_as_percent_of_their_mean_size": null}}}]}